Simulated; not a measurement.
{"property": "local vibrational modes of a defect", "host": "β-Ga₂O₃", "formula": "Ga2O3", "defect": "Be on a site of Ga", "symbol": "Be_Ga", "charge": "-1", "space_group_of_the_host": "C2/m", "series": ["Local modes of an atom on a site of Ga in β-Ga₂O₃", "Local modes of Be_Ga in β-Ga₂O₃, by charge", "Local modes of Be_Ga(-1) across hosts"], "method": "Every value is calculated by DFT, and not measured, in the plane-wave PAW program VASP 6.6.1, and is in the meta-GGA r²SCAN unless it's under another method's name. The cell has 80 sites, on the lattice of r²SCAN in our DFT code, with one mean-value k-point, a cutoff of 500 eV and the PAW files Be, Ga_d_GW and O_GW_new. Its charge has a uniform background, and its forces no correction for that. Each run began with a rough one in PBEsol, from neutral atoms, whose mismatch in charge can set off a BRMIX warning there. The form and spin that it starts from were the lowest at this charge in HSE06, in a search of many sites, shapes and spins in our DFT code, on an earlier build, in which this charge is stable for some Fermi levels. That leaves out states whose carrier spreads into the host's bands. Such a search misses a lower form in about 4% of cases. r²SCAN relaxed that start, and moved the light atom (Be#1) by ±0.02 Å along three axes. The other force constants began as the perfect supercell's in r²SCAN, with guessed springs for new bonds. Those that a local mode needs were then calculated, by further moves along it, until at least 95% of it lay along calculated moves. That analysis is by our own code. To compare methods, the screened hybrid HSE06 and the GGAs PBEsol and RPBE were each set to relax the defect in that cell, and to move one light atom there along its stiffest axis. All keep that one lattice. Each method's own would change its values. There is no dispersion term, spin–orbit coupling, temperature or zero-point expansion of the lattice.", "lab_check": "For modes of heavier atoms, r²SCAN passed a check against 45 measured lines in semiconductors, with none in an oxide. It found no mode for one. Its harmonic values of the rest were 2.0% off on average and 9% at worst, and its changes between defects in one host were 8% off, with the right sign in 269 of the 270 that were over 3%. HSE06 was about 2% off, and PBEsol and RPBE 3 to 4% too low. Over both H and heavier atoms, 45 isotope shifts were 4.6% off. Most of the measured lines were read in abstracts, reviews and tables, and no mode in a gap of the host's bands was among them.", "known_error": "In 95 defects in oxides, nitrides and other crystals with wide gaps, a cell of about twice this size changed local modes by 0.5% on average and 2.6% at most, but for one that relaxed otherwise. A 2×2×2 k-mesh changed those of about 120 defects by 0.2% on average and 3% at most. Harder PAW files at 950 eV changed 115 defects' modes by 0.5% on average and 7% at most. Moving every atom changed three defects' by at most 0.2%. A mode near a band's edge can count as local in one cell and not in another, and one can be missed if it's weakly localised, above all in a gap, or if it lies mostly on a displaced neighbour. Under 1,000 cm⁻¹ HSE06's values, which come from its forces, are now and then rough. ", "definitions": "A local mode here lies outside the perfect crystal's phonon bands (over 1% above their top, or in a gap and 2.5% clear of them), and has at least 30% of its kinetic energy on the light atoms and their neighbours. The defect's other atoms may have modes of their own, which are given apart, and only where they were calculated and lie over 2% above the bands. The point group is that of the atoms within about 3 Å of the defect, to 0.05 Å. Modes that it makes degenerate are given as one, at their mean, since the cell's shape and its k-points can split them, and can lower the point group too. Wavenumbers are harmonic unless they're called anharmonic, and are for each element's commonest isotope. Whether a mode shows in infrared absorption or Raman scattering isn't calculated. A light atom's force constants and own wavenumbers are with every other atom held, along its three principal axes, and aren't lines of a spectrum. Its quartiles are those of the wavenumbers among which its kinetic energy along that axis is shared once all atoms move. Inside the host's bands these are rough, since they rest mostly on the perfect crystal's force constants, and are no sharp lines. A small v is a vacancy.", "structure_in_r²SCAN": {"shape": "One Be lies on a 4-fold site of Ga, with 4 O at 1.65 to 1.83 Å.", "point_group": "Cs", "atoms_Å": {"Be#1": "0.000 0.000 0.000", "O#2": "0.867 -1.371 0.287", "O#3": "0.869 1.371 0.289", "O#4": "-0.485 0.000 -1.608", "O#5": "-1.342 -0.001 1.251"}, "largest_force_left_eV/Å": 0.007}, "electrons_in_r²SCAN": {"net_spin_μB": 0, "least_gap_within_one_spin_at_the_k_point_eV": 3.82, "energies_of_other_net_spins_above_it_unrelaxed_eV": {"2 μB": 3.88}}, "top_of_the_host's_phonon_bands_in_r²SCAN": "809 cm⁻¹, from the force constants of a perfect cell of 170 sites. Those lack the long-range field of the longest longitudinal optical waves, which may lie higher, or in a gap. Without that field a gap among the optical bands can also close, and a mode in it then isn't listed.", "local_modes": "In r²SCAN none was found about Be#1, whose motion is shared among the host's own modes, or only weakly localised.", "light_atoms_in_r²SCAN": [{"atom": "Be#1", "neighbours_Å": {"O#2": 1.648, "O#3": 1.649, "O#4": 1.68, "O#5": 1.835}, "principal_axes": [{"axis": "-0.01 1.00 0.00", "force_constant_eV/Å²": 15.6, "own_wavenumber_cm⁻¹": 687, "quartiles_cm⁻¹": [640, 700, 780]}, {"axis": "0.75 0.01 0.66", "force_constant_eV/Å²": 12.1, "own_wavenumber_cm⁻¹": 605, "quartiles_cm⁻¹": [510, 630, 680]}, {"axis": "0.66 0.00 -0.75", "force_constant_eV/Å²": 6.77, "own_wavenumber_cm⁻¹": 452, "quartiles_cm⁻¹": [340, 450, 500]}]}], "own_wavenumber_of_Be#1_along_its_stiffest_axis": {"by_method_cm⁻¹": {"r²SCAN": 687, "HSE06": 701, "PBEsol": 688, "RPBE": 694}, "methods'_range_as_%_of_their_mean": 2.1}, "bonds_by_method_Å": {"mean from Be#1 to O#2, O#3 and O#4": {"r²SCAN": 1.659, "HSE06": 1.659, "PBEsol": 1.662, "RPBE": 1.657}}, "host_crystal": {"primitive_cell_Å": ["0.0000 3.0398 0.0000", "-1.3888 0.0000 5.6410", "6.1283 -1.5199 0.0022"], "supercell_matrices": {"80 sites": [[-1, 1, -1], [2, 0, -1], [-3, -1, -1]]}}, "run_times": ["r²SCAN relaxation, force constants and local modes, in VASP, in the small cell (80 atoms): 1,956 s on 16 vCPUs (Intel Xeon).", "HSE06 relaxation and displacements, in VASP, in the small cell (80 atoms): 1,685 s on 32 vCPUs (AMD EPYC).", "PBEsol relaxation and displacements, in VASP, in the small cell (80 atoms): 398 s on 16 vCPUs (Intel Xeon).", "RPBE relaxation and displacements, in VASP, in the small cell (80 atoms): 644 s on 16 vCPUs (AMD EPYC).", "r²SCAN single point at another spin, in VASP, in the small cell (80 atoms): 264 s on 16 vCPUs (Intel Xeon)."]}